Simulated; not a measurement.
{"series": "Core-level shifts of the host's atoms around a guest on a site of O next to La on a site of Hf in Hf₀.₅Zr₀.₅O₂ in hafnia's polar orthorhombic form, with Hf and Zr in alternate (001) planes", "what_changes": "the guest and the charge, and with them at times the shape or the kind of site", "about": "These values are gathered from the members' own records, and the series may have further members that aren't given here. A pair of members is compared in the methods that have both. The methods disagree on it if two put it in opposite orders, each by more than any stated margin, and it's otherwise too close to tell if one is within that margin. Signs are counted likewise. A percentage is null where the mean size is within the margin. Agreement between methods doesn't show that they're right.", "quantities": [{"quantity": "the Zr 3d shift of the defect's own Zr, or else of the one whose bonds it changes most, or if our count of bonds finds none, of the one within 5.5 Å that has the largest initial-state shift, against its own site in the perfect crystal (or, if it's on none, the mean of the sites), in eV", "methods_and_checks": ["Each is a ΔSCF shift in VASP, with a whole core hole, on r²SCAN's structure in a cell of 144 sites, and is positive for a higher binding energy. A small v is a vacancy. This method missed its lab check: r²SCAN's shifts of hosts' atoms were a mean 56% off those measured for the same bonds at surfaces, at interfaces and in films, mostly too large at charged defects and too small at neutral ones, and its shifts of guests were 89% off. That of Si–H in silicon had the wrong sign, and no metal's line was checked."], "members": [{"member": "C_O–La_Hf(+1)", "note": "The Zr is on or near a site of its own, 2.4 Å from the nearest part of the defect, and has 6 O at 2.04 to 2.22 Å and 1 C at 2.36 Å. The site of O that holds C is of kind 1 of 4, which has 2 Hf at 2.12 to 2.24 Å and 2 Zr at 2.15 to 2.26 Å in the perfect crystal. Another Zr's initial-state shift in r²SCAN is the other way, +0.57 eV against this one's -0.23.", "r²SCAN": -0.49, "HSE06": -0.5, "PBEsol": -0.46}, {"member": "F_O–La_Hf(-2)", "note": "The Zr is on or near a site of its own, 2.2 Å from the nearest part of the defect, and has 6 O at 2.10 to 2.54 Å and 1 F at 2.17 Å. The site of O that holds F is of kind 4 of 4, which has 2 Zr at 2.04 to 2.16 Å and 1 Hf at 2.13 Å in the perfect crystal.", "r²SCAN": -1.96, "HSE06": -2.3, "PBEsol": -1.64}], "agreement": {"margin": 0.1, "all methods": {"on_each_member's_sign": {"agree": 2, "disagree": 0}, "on_each_pair's_order": {"agree": 1, "disagree": 0}}, "HSE06 against r²SCAN": {"on_each_member's_sign": {"agree": 2, "disagree": 0}, "on_each_pair's_order": {"agree": 1, "disagree": 0}, "mean_difference": -0.175, "mean_absolute_difference_as_percent_of_the_mean_size": 14.3, "mean_absolute_difference_in_changes_between_members_as_percent_of_their_mean_size": 22.4}, "PBEsol against r²SCAN": {"on_each_member's_sign": {"agree": 2, "disagree": 0}, "on_each_pair's_order": {"agree": 1, "disagree": 0}, "mean_difference": 0.175, "mean_absolute_difference_as_percent_of_the_mean_size": 14.3, "mean_absolute_difference_in_changes_between_members_as_percent_of_their_mean_size": 19.7}}}, {"quantity": "the O 1s shift of any O that is bonded to H, or else of the defect's own O, or else of the one whose bonds it changes most, or if our count of bonds finds none, of the one within 5.5 Å that has the largest initial-state shift, against its own site in the perfect crystal (or, if it's on none, the mean of the sites), in eV", "methods_and_checks": ["Each is a ΔSCF shift in VASP, with a whole core hole, on r²SCAN's structure in a cell of 144 sites, and is positive for a higher binding energy. A small v is a vacancy. This method missed its lab check: r²SCAN's shifts of hosts' atoms were a mean 56% off those measured for the same bonds at surfaces, at interfaces and in films, mostly too large at charged defects and too small at neutral ones, and its shifts of guests were 89% off. That of Si–H in silicon had the wrong sign, and no metal's line was checked."], "members": [{"member": "C_O–La_Hf(+1)", "note": "The O is on or near a site of its own, 1.5 Å from the nearest part of the defect, and has 1 C at 1.50 Å, 2 Zr at 2.18 to 2.32 Å and 2 Hf at 2.30 to 2.76 Å. The site of O that holds C is of kind 1 of 4, which has 2 Hf at 2.12 to 2.24 Å and 2 Zr at 2.15 to 2.26 Å in the perfect crystal.", "r²SCAN": 1.67, "HSE06": 1.67, "PBEsol": 1.64}, {"member": "C_O–La_Hf(-1)", "note": "The O is on or near a site of its own, 2.3 Å from the nearest part of the defect, and has 1 Zr at 2.02 Å, 1 Hf at 2.05 Å and 1 La at 2.29 Å. The site of O that holds C is of kind 1 of 4, which has 2 Hf at 2.12 to 2.24 Å and 2 Zr at 2.15 to 2.26 Å in the perfect crystal. Another O's initial-state shift in r²SCAN is the other way, +1.45 eV against this one's -0.44.", "r²SCAN": -0.46, "HSE06": -0.48, "PBEsol": -0.43}, {"member": "F_O–La_Hf(-2)", "note": "The O is on or near a site of its own, 2.3 Å from the nearest part of the defect, and has 2 Zr at 2.06 to 2.29 Å, 1 Hf at 2.18 Å and 1 La at 2.30 Å. The site of O that holds F is of kind 4 of 4, which has 2 Zr at 2.04 to 2.16 Å and 1 Hf at 2.13 Å in the perfect crystal.", "r²SCAN": -0.64, "HSE06": -0.66, "PBEsol": -0.6}, {"member": "F_O–La_Hf(0)", "note": "The O is on or near a site of its own, 2.2 Å from the nearest part of the defect, and has 1 Zr at 2.03 Å, 1 Hf at 2.06 Å and 1 La at 2.21 Å. The site of O that holds F is of kind 3 of 4, which has 2 Hf at 2.04 to 2.13 Å and 1 Zr at 2.17 Å in the perfect crystal. Another O's initial-state shift in r²SCAN is the other way, +0.26 eV against this one's -0.27.", "r²SCAN": -0.24, "HSE06": -0.25, "PBEsol": -0.22}], "agreement": {"margin": 0.1, "all methods": {"on_each_member's_sign": {"agree": 4, "disagree": 0}, "on_each_pair's_order": {"agree": 6, "disagree": 0}}, "HSE06 against r²SCAN": {"on_each_member's_sign": {"agree": 4, "disagree": 0}, "on_each_pair's_order": {"agree": 6, "disagree": 0}, "mean_difference": -0.0125, "mean_absolute_difference_as_percent_of_the_mean_size": 1.7, "mean_absolute_difference_in_changes_between_members_as_percent_of_their_mean_size": 1.0}, "PBEsol against r²SCAN": {"on_each_member's_sign": {"agree": 4, "disagree": 0}, "on_each_pair's_order": {"agree": 6, "disagree": 0}, "mean_difference": 0.015, "mean_absolute_difference_as_percent_of_the_mean_size": 4.0, "mean_absolute_difference_in_changes_between_members_as_percent_of_their_mean_size": 3.1}}}, {"quantity": "the Hf 4f shift of the defect's own Hf, or else of the one whose bonds it changes most, or if our count of bonds finds none, of the one within 5.5 Å that has the largest initial-state shift, against its own site in the perfect crystal (or, if it's on none, the mean of the sites), in eV", "methods_and_checks": ["Each is a ΔSCF shift in VASP, with a whole core hole, on r²SCAN's structure in a cell of 144 sites, and is positive for a higher binding energy. A small v is a vacancy. This method missed its lab check: r²SCAN's shifts of hosts' atoms were a mean 56% off those measured for the same bonds at surfaces, at interfaces and in films, mostly too large at charged defects and too small at neutral ones, and its shifts of guests were 89% off. That of Si–H in silicon had the wrong sign, and no metal's line was checked. In our tests on a few gas molecules, this PAW file for Hf, with its frozen core, made Hf 4f shifts from the HfO₂ molecule's line about 0.3 eV (19%) larger than all-electron ΔSCF's in PySCF."], "members": [{"member": "C_O–La_Hf(-1)", "note": "The Hf is on or near a site of its own, 2.1 Å from the nearest part of the defect, and has 6 O at 2.02 to 2.26 Å and 1 C at 2.13 Å. The site of O that holds C is of kind 1 of 4, which has 2 Hf at 2.12 to 2.24 Å and 2 Zr at 2.15 to 2.26 Å in the perfect crystal.", "r²SCAN": -0.98, "HSE06": -1.01, "PBEsol": -0.89}, {"member": "F_O–La_Hf(0)", "note": "The Hf is on or near a site of its own, 2.1 Å from the nearest part of the defect, and has 6 O at 2.08 to 2.23 Å and 1 F at 2.10 Å. The site of O that holds F is of kind 3 of 4, which has 2 Hf at 2.04 to 2.13 Å and 1 Zr at 2.17 Å in the perfect crystal.", "r²SCAN": 0.3, "HSE06": 0.31, "PBEsol": 0.27}], "agreement": {"margin": 0.1, "all methods": {"on_each_member's_sign": {"agree": 2, "disagree": 0}, "on_each_pair's_order": {"agree": 1, "disagree": 0}}, "HSE06 against r²SCAN": {"on_each_member's_sign": {"agree": 2, "disagree": 0}, "on_each_pair's_order": {"agree": 1, "disagree": 0}, "mean_difference": -0.01, "mean_absolute_difference_as_percent_of_the_mean_size": 3.1, "mean_absolute_difference_in_changes_between_members_as_percent_of_their_mean_size": 3.1}, "PBEsol against r²SCAN": {"on_each_member's_sign": {"agree": 2, "disagree": 0}, "on_each_pair's_order": {"agree": 1, "disagree": 0}, "mean_difference": 0.03, "mean_absolute_difference_as_percent_of_the_mean_size": 9.4, "mean_absolute_difference_in_changes_between_members_as_percent_of_their_mean_size": 9.4}}}]}